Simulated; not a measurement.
{"title": "Ordered monolayers of R–SH (R = ethyl) on bare AlN(10-10)", "method": "Plane-wave PAW DFT in VASP 6.6.1, at 0 K with no vibrations. rev-vdW-DF2 relaxed the structures, and r²SCAN+rVV10, optB88-vdW and BEEF-vdW are single points on those. The three vdW-DFs use VASP's recommended PAW datasets at 500 eV, and r²SCAN+rVV10 harder ones at 600 eV. The single points have real-space projectors, a dipole correction and on a metal a finer mesh of k-points than the relaxations. Smearing is Gaussian, of 0.15 eV on a metal and otherwise 0.03, and energies are extrapolated to none. At each density, rigid molecules with extended chains were packed from random starts, the learned potential PET-MAD-S with D3 relaxed and varied the best of those, and DFT relaxed the lowest few. The free molecule is the lowest of up to four conformers, with its chain extended. A second search on the potential began from the lowest arrangements of the heads and their protons that it had found with ethyl tails.", "known_errors": "This kind of calculation missed our marks against measured monolayers, each of which was compared at its measured density, or else at the one with the lowest energy per molecule. For 33 layers the change of work function was off by 0.5 to 0.6 eV (69 to 87%, by the functional), mostly too negative, which is about as poor as guessing one value. Only 8 of those were measured from a clean face, and there rev-vdW-DF2 was off by 0.4 eV (56%). The tilts of 22 were off by 23° (109%), mostly too large. The thicknesses of 13 were off by 18%, and the densities of 18 by 19%, both mostly too small. The energies are unchecked. A second, harder search of 55 random layers found a packing over 0.1 eV lower for 3 of them, by up to 0.3 eV (16%). It moved their changes of work function, which depend strongly on the packing, by about 0.14 eV (12%) on average, and by up to 1.6 eV. Finer k-points moved 16 layers' energies by at most 0.02 eV (0.3% on average). The layer is a perfect crystal with at most three molecules in its cell, on a flat face. So small a cell can space the heads unevenly, which overstates a layer's crowding. A real layer has disordered chains, domains and pinholes, and may rebuild the face, as thiolates do on Cu, Ag and Au by binding adatoms. The search started from the stated form of the head, with acidic protons free to move, so another form may be lower. No barrier to forming the layer, or to its falling apart, was calculated. The energies leave out the entropy that a gas loses on binding, and any solvent, so they don't by themselves say which density forms. ", "face": {"name": "bare AlN(10-10)", "made": "The slab was cut from the bulk crystal, with 4 bilayers and a bare, relaxed back. The lowest 2 are held. It keeps the lattice constants of r²SCAN+rVV10, and was relaxed again in each layer's own cell."}, "molecule": {"formula": "C₂H₆S", "smiles": "SCC", "R": "ethyl"}, "equation": "R–SH → RS* + H*", "notation": "* marks what is on the face, and a negative energy is downhill from the clean face and the gas. The H* is on one of the face's anions. A tilt is from the face's normal, and the thickness runs from the clean face's highest atom to each molecule's highest, both other than H, and is averaged over the cell's molecules. The change of work function is that of the vacuum level over the face, against that under the slab. It leaves out band bending.", "layers": [{"molecules_per_nm²": 4.32, "area_per_molecule_Å²": 23.2, "molecules_in_the_cell": 2, "k_points": "2×3", "energy_of_the_equation_per_molecule_eV": {"rev-vdW-DF2": -3.05, "r²SCAN+rVV10": -3.24, "optB88-vdW": -3.16, "BEEF-vdW": -2.79}, "energy_per_area_in_rev-vdW-DF2_eV_per_nm²": -13.2, "change_of_work_function_eV": {"rev-vdW-DF2": -0.52, "r²SCAN+rVV10": -0.47, "optB88-vdW": -0.5, "BEEF-vdW": -0.38}, "thickness_Å": 3.9, "each_molecule's_bonds_to_the_face_Å": ["S–Al 2.26", "S–Al 2.44, S–Al 2.46"], "packings_relaxed_with_the_potential": 338, "DFT's_other_packings_above_it_eV_per_molecule": [0.06, 0.13, 0.16]}, {"molecules_per_nm²": 3.24, "area_per_molecule_Å²": 30.9, "molecules_in_the_cell": 1, "k_points": "3×3", "energy_of_the_equation_per_molecule_eV": {"rev-vdW-DF2": -3.14, "r²SCAN+rVV10": -3.31, "optB88-vdW": -3.23, "BEEF-vdW": -2.89}, "energy_per_area_in_rev-vdW-DF2_eV_per_nm²": -10.2, "change_of_work_function_eV": {"rev-vdW-DF2": -0.89, "r²SCAN+rVV10": -0.86, "optB88-vdW": -0.88, "BEEF-vdW": -0.78}, "thickness_Å": 3.7, "each_molecule's_bonds_to_the_face_Å": ["S–Al 2.46, S–Al 2.49"], "packings_relaxed_with_the_potential": 159, "DFT's_other_packings_above_it_eV_per_molecule": [0.03, 0.14]}, {"molecules_per_nm²": 2.59, "area_per_molecule_Å²": 38.6, "molecules_in_the_cell": 2, "k_points": "2×3", "energy_of_the_equation_per_molecule_eV": {"rev-vdW-DF2": -3.12, "r²SCAN+rVV10": -3.3, "optB88-vdW": -3.21, "BEEF-vdW": -2.87}, "energy_per_area_in_rev-vdW-DF2_eV_per_nm²": -8.1, "change_of_work_function_eV": {"rev-vdW-DF2": -0.79, "r²SCAN+rVV10": -0.77, "optB88-vdW": -0.79, "BEEF-vdW": -0.7}, "thickness_Å": 3.8, "each_molecule's_bonds_to_the_face_Å": ["S–Al 2.44, S–Al 2.50", "S–Al 2.46, S–Al 2.47"], "packings_relaxed_with_the_potential": 343, "DFT's_other_packings_above_it_eV_per_molecule": [0.03, 0.08]}], "between_the_densities": {"molecules_per_nm²_with_the_lowest_energy_per_molecule": {"rev-vdW-DF2": 3.24, "r²SCAN+rVV10": 3.24, "optB88-vdW": 3.24, "BEEF-vdW": 3.24}, "one_density_is_within_0.05_eV_of_the_lowest_in_every_method": true, "energy_of_each_added_molecule_eV": {"from 2.59 to 3.24 per nm²": {"rev-vdW-DF2": -3.2, "r²SCAN+rVV10": -3.4, "optB88-vdW": -3.3, "BEEF-vdW": -3.0}, "from 3.24 to 4.32 per nm²": {"rev-vdW-DF2": -2.8, "r²SCAN+rVV10": -3.0, "optB88-vdW": -2.9, "BEEF-vdW": -2.5}}, "note": "An added molecule's energy is a small difference between two layers, which magnifies their errors several times."}, "structure_of_one_layer": {"molecules_per_nm²": 4.32, "cell_Å": [[-7.818, 1.462, 0.0], [-0.395, -5.849, 0.0], [0.0, 0.0, 30.0]], "atoms_Å": ["Al -1.43 -0.61 1.20 held", "N -2.65 -4.92 1.00 held", "Al -1.56 -3.67 1.76 held", "N -2.45 -2.00 1.84 held", "Al -0.40 -5.83 3.68 held", "N -1.29 -4.17 3.64 held", "Al -0.20 -2.92 4.51 held", "N -1.09 -1.24 4.53 held", "Al -6.85 -3.65 6.34", "N -7.73 -1.97 6.32", "Al -1.58 -3.64 7.18", "N -2.48 -1.96 7.24", "Al -7.86 1.44 9.03", "N -1.28 -4.18 8.93", "Al -0.34 -2.86 9.90", "N -3.81 -2.75 9.92", "Al -6.91 -3.54 1.20 held", "N -7.73 -1.99 1.00 held", "Al -6.64 -0.75 1.76 held", "N -7.53 0.93 1.84 held", "Al -5.49 -2.90 3.68 held", "N -6.37 -1.24 3.64 held", "Al -5.28 0.00 4.51 held", "N -6.57 -4.17 4.53 held", "Al -4.12 -2.18 6.35", "N -5.01 -0.50 6.36", "Al -6.66 -0.73 7.26", "N -7.53 0.94 7.22", "Al -5.49 -2.90 9.06", "N -6.39 -1.25 9.13", "Al -5.27 0.02 9.99", "N -1.10 -1.22 9.90", "Al -4.17 -2.07 1.20 held", "N -4.99 -0.53 1.00 held", "Al -3.90 0.72 1.76 held", "N -5.19 -3.46 1.84 held", "Al -2.75 -1.44 3.68 held", "N -3.64 0.22 3.64 held", "Al -2.94 -4.38 4.51 held", "N -3.83 -2.71 4.53 held", "Al -1.37 -0.72 6.35", "N -2.67 -4.90 6.32", "Al -4.30 -5.11 7.26", "N -5.20 -3.43 7.27", "Al -2.70 -1.43 9.07", "N -3.62 0.23 9.10", "Al -2.83 -4.39 9.95", "N -6.58 -4.17 9.91", "S -4.78 -0.39 12.16", "C -6.37 -0.01 13.01", "C -6.26 1.20 13.93", "H -7.17 0.15 12.27", "H -6.63 -0.91 13.59", "H -5.48 1.06 14.68", "H -7.22 1.37 14.45", "H -6.02 2.11 13.36", "S -1.30 -4.05 11.83", "C -1.93 -2.76 12.98", "C -3.11 -3.27 13.79", "H -1.09 -2.50 13.64", "H -2.18 -1.87 12.39", "H -3.94 -3.58 13.14", "H -3.48 -2.47 14.46", "H -2.83 -4.14 14.41", "H -3.98 -2.41 10.89", "H -6.78 -3.88 10.88"]}, "run_times": ["rev-vdW-DF2 relaxation of a molecule in VASP, with the learned potential PET-MAD-S choosing the steps, 2 runs (9 atoms): 448 to 535 s each on 8 vCPUs (AMD EPYC, Intel Xeon).", "single points of a molecule in VASP, in rev-vdW-DF2, optB88-vdW, BEEF-vdW (9 atoms): 409 s on 8 vCPUs (AMD EPYC).", "single points of a molecule in VASP, in r²SCAN+rVV10 (9 atoms): 461 s on 8 vCPUs (AMD EPYC).", "search over packings with the learned potential PET-MAD-S and D3, 10 runs (66 to 98 atoms): 294 to 718 s each on 32 vCPUs (AMD EPYC, Intel Xeon).", "rev-vdW-DF2 relaxation in VASP, with the learned potential PET-MAD-S choosing the steps, 10 runs (66 to 98 atoms): 169 to 916 s each on 32 vCPUs (AMD EPYC, Intel Xeon).", "rev-vdW-DF2 relaxation in VASP, with the learned potential PET-MAD-S choosing the steps, 9 runs (32 to 48 atoms): 162 to 758 s each on 16 vCPUs (AMD EPYC, Intel Xeon).", "single points in VASP, in rev-vdW-DF2, optB88-vdW, BEEF-vdW, 3 runs (66 to 98 atoms): 221 to 397 s each on 32 vCPUs (AMD EPYC).", "single points in VASP, in r²SCAN+rVV10, 6 runs (32 to 98 atoms): 194 to 788 s each on 32 vCPUs (AMD EPYC, Intel Xeon).", "single points in VASP, in rev-vdW-DF2, with spin, 2 runs (66 to 98 atoms): 185 to 429 s each on 32 vCPUs (AMD EPYC).", "single points in VASP, in rev-vdW-DF2, optB88-vdW, BEEF-vdW, 3 runs (32 to 48 atoms): 162 to 502 s each on 16 vCPUs (AMD EPYC, Intel Xeon).", "search over packings with the learned potential PET-MAD-S and D3, 5 runs (41 atoms): 119 to 207 s each on 16 vCPUs (AMD EPYC, Intel Xeon).", "single points in VASP, in rev-vdW-DF2, with spin (41 atoms): 131 s on 16 vCPUs (AMD EPYC)."]}